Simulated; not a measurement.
{"series": "Selective deposition: each precursor on a layer of EtOH [ethanol] on amorphous Al₂O₃ with 7.2 OH per nm²", "what_changes": "the precursor", "about": "These values are gathered from the members' own records, and the series may have further members that aren't given here. A pair of members is compared in the methods that have both. The methods disagree on it if two put it in opposite orders, each by more than any stated margin, and it's otherwise too close to tell if one is within that margin. Signs are counted likewise. A percentage is null where the mean size is within the margin. Agreement between methods doesn't show that they're right.", "quantities": [{"quantity": "the whole precursor's adsorption energy on the full layer, in eV", "methods_and_checks": ["Plane-wave PAW DFT on slabs in the DFT code. Learned potentials proposed the structures, r²SCAN+rVV10 converged them, and any other method is a single point on those. Energies have no zero-point terms. Each member has the fastest of its searched reactions, by transition-state theory at 250 °C and 10 Pa, so the sort can change along the series. A product can fall back until its by-product leaves, or until a further step uses it up, which is assumed to take a second. An H atom that splits off an arriving molecule on a metal is assumed not to return. The layer is one packing in a small periodic cell, on an ideal slab, and a missing molecule repeats in every cell. A real layer has a range of gaps, and boundaries and dirt, and can spread aside to make room. A co-reactant can also change it, as by hydrolysing a silane's remaining ligands. So these numbers don't say whether a real film grows. No barrier in a layer has been checked against a measurement. Forty cases on layers were searched again, from another seed and with twice the effort. In r²SCAN+rVV10, 76 bound states moved by 0.06 eV on average (5% of the binding), and three were lower by 0.2 to 0.9 eV. 126 reactions' tops moved by 0.15 eV (13% of their mean distance from the gas's level): 12 were lower by 0.2 to 1.3 eV, and 14 higher by 0.2 to 1.0. So the fastest rate at 250 °C moved over a hundredfold on 17 of 75 faces. Both searches share their potentials and their rules for sites, and can miss the same path. These are calculated steps on ideal slabs, and no forecast of whether or where a film grows, even where the methods agree. A rule that we built on such steps called 22 of 50 published cases of selective deposition rightly (44%), where always saying “no selectivity” gets 25."], "members": [{"member": "Mo(CO)₆ [hexacarbonylmolybdenum]", "r²SCAN+rVV10": -0.59, "rev-vdW-DF2": -0.48, "optB88-vdW": -0.76, "HSE06-D3(BJ)": -0.6, "ωB97M-V": -0.66}, {"member": "Mo(NtBu)₂(NMe₂)₂ [bis(tert-butylimido)bis(dimethylamido)molybdenum]", "r²SCAN+rVV10": -0.84, "rev-vdW-DF2": -0.78, "optB88-vdW": -1.2, "HSE06-D3(BJ)": -0.88, "ωB97M-V": -0.96}, {"member": "Mo(PhEt)₂ [bis(ethylbenzene)molybdenum]", "r²SCAN+rVV10": -0.72, "rev-vdW-DF2": -0.66, "optB88-vdW": -0.99, "HSE06-D3(BJ)": -0.78}, {"member": "Mo(cht)(CO)₃ [tricarbonyl(cycloheptatriene)molybdenum]", "r²SCAN+rVV10": -0.68, "rev-vdW-DF2": -0.56, "optB88-vdW": -0.86, "HSE06-D3(BJ)": -0.66, "ωB97M-V": -0.77}, {"member": "MoCl₅ [molybdenum pentachloride]", "r²SCAN+rVV10": -1.02, "rev-vdW-DF2": -0.8, "optB88-vdW": -1.13, "HSE06-D3(BJ)": -0.99}, {"member": "MoF₆ [molybdenum hexafluoride]", "r²SCAN+rVV10": -0.75, "rev-vdW-DF2": -0.33, "optB88-vdW": -0.62, "HSE06-D3(BJ)": -0.45}, {"member": "MoOCl₄ [tetrachlorooxomolybdenum]", "r²SCAN+rVV10": -0.52, "rev-vdW-DF2": -0.49, "optB88-vdW": -0.73, "HSE06-D3(BJ)": -0.52}, {"member": "MoO₂Cl₂ [dichlorodioxomolybdenum]", "r²SCAN+rVV10": -0.9, "rev-vdW-DF2": -0.65, "optB88-vdW": -0.91, "HSE06-D3(BJ)": -0.94, "ωB97M-V": -0.99}, {"member": "Ru(EtCp)₂ [bis(ethylcyclopentadienyl)ruthenium]", "r²SCAN+rVV10": -0.76, "rev-vdW-DF2": -0.66, "optB88-vdW": -1.0, "HSE06-D3(BJ)": -0.74, "ωB97M-V": -0.9}, {"member": "Ru(tmm)(CO)₃ [tricarbonyl(trimethylenemethane)ruthenium]", "r²SCAN+rVV10": -0.57, "rev-vdW-DF2": -0.47, "optB88-vdW": -0.75, "HSE06-D3(BJ)": -0.55, "ωB97M-V": -0.66}]}, {"quantity": "the energy of the fastest reaction's top on the full layer, from the reactants, in eV"}, {"quantity": "the whole precursor's adsorption energy on the layer with one molecule missing, in eV", "methods_and_checks": ["Plane-wave PAW DFT on slabs in the DFT code. Learned potentials proposed the structures, r²SCAN+rVV10 converged them, and any other method is a single point on those. Energies have no zero-point terms. Each member has the fastest of its searched reactions, by transition-state theory at 250 °C and 10 Pa, so the sort can change along the series. A product can fall back until its by-product leaves, or until a further step uses it up, which is assumed to take a second. An H atom that splits off an arriving molecule on a metal is assumed not to return. The layer is one packing in a small periodic cell, on an ideal slab, and a missing molecule repeats in every cell. A real layer has a range of gaps, and boundaries and dirt, and can spread aside to make room. A co-reactant can also change it, as by hydrolysing a silane's remaining ligands. So these numbers don't say whether a real film grows. No barrier in a layer has been checked against a measurement. Forty cases on layers were searched again, from another seed and with twice the effort. In r²SCAN+rVV10, 76 bound states moved by 0.06 eV on average (5% of the binding), and three were lower by 0.2 to 0.9 eV. 126 reactions' tops moved by 0.15 eV (13% of their mean distance from the gas's level): 12 were lower by 0.2 to 1.3 eV, and 14 higher by 0.2 to 1.0. So the fastest rate at 250 °C moved over a hundredfold on 17 of 75 faces. Both searches share their potentials and their rules for sites, and can miss the same path. These are calculated steps on ideal slabs, and no forecast of whether or where a film grows, even where the methods agree. A rule that we built on such steps called 22 of 50 published cases of selective deposition rightly (44%), where always saying “no selectivity” gets 25."], "members": [{"member": "Mo(CO)₆ [hexacarbonylmolybdenum]", "r²SCAN+rVV10": -0.76, "rev-vdW-DF2": -0.66, "optB88-vdW": -0.95, "HSE06-D3(BJ)": -0.81, "ωB97M-V": -0.81}, {"member": "Mo(NtBu)₂(NMe₂)₂ [bis(tert-butylimido)bis(dimethylamido)molybdenum]", "r²SCAN+rVV10": -1.01, "rev-vdW-DF2": -0.89, "optB88-vdW": -1.38, "HSE06-D3(BJ)": -1.11, "ωB97M-V": -1.17}, {"member": "Mo(PhEt)₂ [bis(ethylbenzene)molybdenum]", "r²SCAN+rVV10": -0.95, "rev-vdW-DF2": -0.84, "optB88-vdW": -1.28, "HSE06-D3(BJ)": -1.0}, {"member": "Mo(cht)(CO)₃ [tricarbonyl(cycloheptatriene)molybdenum]", "r²SCAN+rVV10": -0.96, "rev-vdW-DF2": -0.84, "optB88-vdW": -1.17, "HSE06-D3(BJ)": -0.95, "ωB97M-V": -1.02}, {"member": "MoCl₅ [molybdenum pentachloride]", "r²SCAN+rVV10": -0.94, "rev-vdW-DF2": -0.8, "optB88-vdW": -1.1, "HSE06-D3(BJ)": -0.96}, {"member": "MoF₆ [molybdenum hexafluoride]", "r²SCAN+rVV10": -0.86, "rev-vdW-DF2": -0.71, "optB88-vdW": -0.97, "HSE06-D3(BJ)": -0.6}, {"member": "MoOCl₄ [tetrachlorooxomolybdenum]", "r²SCAN+rVV10": -0.87, "rev-vdW-DF2": -0.78, "optB88-vdW": -1.07, "HSE06-D3(BJ)": -0.79}, {"member": "MoO₂Cl₂ [dichlorodioxomolybdenum]", "r²SCAN+rVV10": -0.95, "rev-vdW-DF2": -0.82, "optB88-vdW": -1.03, "HSE06-D3(BJ)": -0.94}, {"member": "Ru(EtCp)₂ [bis(ethylcyclopentadienyl)ruthenium]", "r²SCAN+rVV10": -0.86, "rev-vdW-DF2": -0.79, "optB88-vdW": -1.14, "HSE06-D3(BJ)": -0.9, "ωB97M-V": -0.98}, {"member": "Ru(tmm)(CO)₃ [tricarbonyl(trimethylenemethane)ruthenium]", "r²SCAN+rVV10": -0.75, "rev-vdW-DF2": -0.66, "optB88-vdW": -0.94, "HSE06-D3(BJ)": -0.75, "ωB97M-V": -0.79}]}, {"quantity": "the energy of the fastest reaction's top on the layer with one molecule missing, from the reactants, in eV"}]}